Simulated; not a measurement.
{"formula": "Ga4CO4", "space_group": "Cmc2_1", "property": "elastic stiffness", "method": {"name": "r²SCAN, from the stresses under strains of about 1% with the atoms relaxed, at 0 K", "program": "dft", "known_error": "In our tests of r²SCAN on semiconductors and insulators without moments, the bulk modulus was typically 6% from the measured one (167 crystals), and the shear modulus 4%, mostly too high (57)."}, "notes": ["The constants are the independent ones, in Voigt's notation, with x along a and y in the plane of a and b.", "The first three moduli are a polycrystal's, as Hill's means of Reuss's and Voigt's bounds, and they give the sound speeds and the Debye temperature. The hydrostatic bulk modulus is a single crystal's, in the limit of zero pressure. The minimum conductivity is Cahill's estimate of what vibrations alone would carry in the same solid fully disordered, at high temperature, and isn't the crystal's.", "An elastically stable crystal can still have unstable vibrations.", "The remaining notes are on the crystal's structure and ground state.", "The gap in r²SCAN is typically 20 to 30% too narrow, by our tests."], "structure": {"cell": {"a": 5.952, "b": 8.778, "c": 9.356}, "sites": [["Ga", "4a", 0, 0.061, 0], ["Ga", "4a", 0, 0.3967, 0.0773], ["Ga", "8b", 0.2346, 0.3302, 0.7834], ["C", "4a", 0, 0.1967, 0.1688], ["O", "4a", 0, 0.1886, 0.8351], ["O", "4a", 0, 0.436, 0.6932], ["O", "8b", 0.2436, 0.069, 0.4615]], "relaxed_in": "r²SCAN", "starting_structure": "a guess, made by putting other elements into another crystal's structure, and relaxing or resizing it with learned potentials"}, "values": {"bulk_modulus_GPa": 123, "shear_modulus_GPa": 59.4, "young_modulus_GPa": 153, "poisson_ratio": 0.29, "elastically_stable": true, "elastic_constants_GPa": {"C11": 270, "C12": 92.5, "C13": 98.9, "C22": 146, "C23": 83.1, "C33": 186, "C44": 75.6, "C55": 66.4, "C66": 55.0}, "density_g_per_cm3": 4.82, "hydrostatic_bulk_modulus_GPa": 118, "bulk_modulus_bounds_GPa": [118, 128], "shear_modulus_bounds_GPa": [57.5, 61.2], "universal_anisotropy_index": 0.41, "bulk_over_shear_modulus": 2.08, "young_moduli_along_x_y_z_GPa": [196, 98.1, 128], "linear_compressibilities_along_x_y_z_per_TPa": [1.13, 4.57, 2.74], "longitudinal_sound_speed_km_per_s": 6.48, "transverse_sound_speed_km_per_s": 3.51, "mean_sound_speed_km_per_s": 3.91, "debye_temperature_K": 489, "minimum_lattice_thermal_conductivity_W_per_m_K": 1.3}, "ground_state": {"method": "r²SCAN", "program": "dft", "energy_above_hull_meV_per_atom": 62, "magnetic_order": "none"}, "run_times": {"this_property": ["r²SCAN relaxation in a fixed cell for the elastic constants, 7 runs (18 atoms, 96 k-points): from 13 s (3 steps) to 25 s (5 steps) on 16 vCPUs (AMD EPYC), summing to 2.3 min."]}}